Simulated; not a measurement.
{"what": "One Ar atom of 25 eV hits α-cristobalite SiO₂(101) with 4.9 single silanols per nm², after adding 2.5 HF per nm², along the normal, as an ion from a plasma would", "aimed_at": "a point 0.1 Å from the highest Si atom", "series": "Other records change one of the energy, the projectile, the angle, the aim and the surface.", "method": "Born–Oppenheimer dynamics on r²SCAN forces from plane-wave PAW DFT in VASP, at a cutoff of 400 eV, with the PAW files O_GW_new, Si_GW, H_GW, F_GW_new and Ar_GW, the Γ point, Gaussian smearing of 0.08 eV and no dipole correction. Our script moved the atoms by velocity Verlet, with a varying time step. The slab was relaxed in r²SCAN, to forces of 0.03 eV/Å, and starts at rest, with no thermal or zero-point motion. The Ar arrives as a neutral atom with 25 eV far from the surface, and stands for an ion that has been neutralised on its way in. The atoms at the slab's back are on weak springs, with friction and a mass of at least 16 daltons, so that they take up the shock as a deep solid would. Atoms over 5.1 Å to the side of the first contact have a weaker friction, which takes up what would have spread sideways, unless the projectile has touched them or they're off their sites. Spin-polarised states are tried as atoms come loose. They're also tried every 70 steps while a bond is broken. If a trial's state is lower, and the atom or group that gains the moment is loose, that gets the difference back as motion, having been pulled back by too high a state. Otherwise the difference is lost. Whatever comes clear of the slab is taken out of the cell, and its energy is corrected for the rest of its way by calculating it and the slab apart. The run ends 60 fs after the last atom had 1 eV or was on its way out, or at a limit of time or steps. It goes on for up to 510 fs after the hardest collision while a halogen, or a projectile heavier than He, is driven in and most of the energy is potential, since it may then rebound. If a bond has changed, an atom other than H is over 2 Å from its place, or the slab has gained or lost an atom, it's then relaxed with its back held, which is a sudden quench.", "surface": "The slab was cut from the bulk crystal, with two sheets of tetrahedra. Its lowest layers are held at the bulk's places, and their cut bonds are capped with H. Its top was annealed with the learned potential PET-MAD-S 1.6, and r²SCAN+rVV10 then chose among several forms. The modified layer is the lowest of 8,199 structures that a search on learned potentials tried, of which r²SCAN+rVV10 in our DFT code relaxed and ranked the best. It needn't be the form that a plasma leaves. The cell is Si₃₂O₆₄F₄H₂₀, over 163 Å², and 9.3 Å thick. Here only 40 atoms count as its back, and the rest are free. Before the impact, as judged by distance, 4 of the cell's 4 F atoms are already bonded to the host (as 4 SiF), and these molecules or ions lie loose on it: 4 H₂O.", "known_errors": "This is one trajectory, and no yield or mean. The first collision changes smoothly with the aim and the energy, but what leaves and what damage stays can change wholly with a shift of a few tenths of an Å, as a real surface's vibrations would bring. The surface is undamaged, where one under a plasma is soon disordered. The electrons stay in their ground state, so an ion's neutralisation energy and any heating of the electrons are left out. Along the part of its path that lies no more than 1 Å outside the slab, Lindhard and Scharff's formula puts the projectile's loss to them at 1.1 eV (4% of its energy), which is only a rough guide for so slow an atom, and ignores the slab's gap, which should lessen it. The usual cells' sizes and frictions were tested with the learned potential NEP89 and a ZBL repulsion, on 780 impacts of Ar at 25 to 75 eV on 13 surfaces, against cells of about 800 to 1,500 atoms, which for the amorphous ones were wider but no deeper. The projectile's fate was the same in 97%, and the energy that it kept differed by a mean 0.4% of the impact's. Where either cell lost an atom off its top, both lost as many in about 70%. The counts of broken bonds differed by 28% of their mean. This sort of impact hasn't been checked against measurements.", "doubts": ["Some of these results are doubtful; see the notes after them."], "depths": "Depths count down from the host's top, which is the highest atom of its own elements in the slab at rest, outside any loose molecule, and are negative above that. Bonds are judged by distance.", "first_atoms_near_the_line_of_flight_in_r²SCAN": [{"atom": "F", "depth_Å": -0.36, "off_the_line_by_Å": 0.65, "bonded_to": "1 Si", "its_shortest_bond_Å": 1.59, "Bader_charge_e": -0.84}, {"atom": "Si", "depth_Å": 1.11, "off_the_line_by_Å": 0.1, "bonded_to": "3 O and 1 F", "its_shortest_bond_Å": 1.59, "Bader_charge_e": 3.24}, {"atom": "O", "depth_Å": 1.06, "off_the_line_by_Å": 1.51, "bonded_to": "2 Si", "its_shortest_bond_Å": 1.61, "Bader_charge_e": -1.6}, {"atom": "O", "depth_Å": 1.5, "off_the_line_by_Å": 1.63, "bonded_to": "2 Si", "its_shortest_bond_Å": 1.61, "Bader_charge_e": -1.61}], "outcome_in_r²SCAN": "The Ar is reflected, and keeps 1.62 eV (6.5% of its energy). Nothing else leaves within 573 fs. Once relaxed, atoms of the slab that have moved by over 1 Å: 2 Si, 3 O, 1 F and 5 H (the deepest began 2.1 Å beneath the host's top). The furthest move is 5.75 Å. Bonds between its remaining atoms that are broken: 3 O–H, 1 Si–O and 1 Si–F. New ones: 3 O–H, 2 Si–O and 1 Si–F (0.98 to 1.66 Å).", "the_trajectory_in_r²SCAN": {"fs": 573, "steps": 400, "the_projectile's_greatest_depth_Å": -0.26, "its_closest_approaches_Å": {"F": 1.61, "H": 2.45, "O": 2.0, "Si": 2.27}, "what_came_clear": [{"what": "Ar", "through": "the top", "clear_after_fs": 256, "kinetic_energy_far_away_eV": 1.62, "degrees_from_the_normal": 46, "turned_by_degrees": 134, "cost_of_the_rest_of_its_way_when_taken_out_eV": 0.01}], "greatest_kinetic_energy_of_one_of_the_slab's_atoms_eV": {"Si": {"in_the_trajectory": 2.09, "from_a_head-on_collision_of_two_free_atoms": 24.24}, "O": {"in_the_trajectory": 3.09, "from_a_head-on_collision_of_two_free_atoms": 20.42}, "H": {"in_the_trajectory": 0.31, "from_a_head-on_collision_of_two_free_atoms": 2.4}, "F": {"in_the_trajectory": 11.7, "from_a_head-on_collision_of_two_free_atoms": 21.84}}, "where_the_energy_is_at_the_end_eV": {"the_motion_of_all_that_left": 1.62, "the_motion_of_all_that_stayed": 3.21, "potential_energy": 4.41, "taken_up_by_friction": 16.62, "lost_by_the_total's_error": -0.86}, "some_steps": {"columns": ["fs", "the projectile's depth, Å", "its kinetic energy, eV", "its nearest atom, Å", "the slab's kinetic energy, eV", "the potential energy, eV"], "rows": [[1.2, -3.53, 25.01, "F 3.24", 0.0, -0.01], [7.1, -2.88, 24.85, "F 2.61", 0.0, 0.13], [13.0, -2.24, 23.18, "F 2.01", 0.06, 1.72], [20.4, -1.54, 12.82, "F 1.61", 4.0, 8.17], [30.8, -0.95, 6.64, "Si 2.33", 13.4, 4.88], [43.4, -0.47, 3.27, "O 2.00", 12.96, 8.71], [64.2, -0.26, 1.73, "O 2.55", 9.17, 14.0], [104.7, -0.52, 1.96, "O 2.95", 8.1, 13.36], [148.2, -0.98, 1.66, "H 2.65", 6.56, 12.93], [193.2, -1.71, 1.61, "O 2.71", 6.32, 10.51], [238.2, -2.58, 1.63, "O 3.43", 4.71, 10.26], [278.7, null, null, null, 4.52, 9.12], [562.6, null, null, null, 2.71, 5.14]]}}, "the_hardest_collision": {"about": "The step with the greatest force on the projectile, before anything had left. Its potential energy counts from the slab at rest and the projectile far away, and is a single point in each method on r²SCAN's structures.", "fs": 20.4, "depth_Å": -1.54, "nearest_atom": "F", "distance_Å": 1.61, "r²SCAN_force_eV_per_Å": 26.5, "the_projectile's_kinetic_energy_eV": 12.82, "potential_energy_eV": {"r²SCAN": 8.17, "r²SCAN+rVV10": 8.08, "PBEsol": 7.82, "RPBE": 8.54, "HSE06": 8.13}, "the_methods'_spread": "0.72 eV, which is 3% of the impact's energy"}, "afterwards": {"about": "The slab was relaxed in r²SCAN to forces of 0.06 eV/Å, which can leave a few tenths of an eV of strain. The lasting energy is that of this slab, and of each atom or group that was taken out, relaxed and at rest, over the untouched slab's and the free projectile's. The other methods' are single points on r²SCAN's structures.", "lasting_energy_eV (negative is downhill)": {"r²SCAN": 1.7, "r²SCAN+rVV10": 1.69, "PBEsol": 1.62, "RPBE": 1.92}, "methods_on_its_sign": "they agree", "starting_places_with_no_like_atom_within_1_Å": "2 Si, 3 O, 1 F and 5 H", "the_furthest_moves_of_over_1_Å": ["F from -0.24 -0.61 0.36 to 0.06 -4.76 -3.60", "H from 4.58 2.38 0.43 to 7.00 2.54 0.38", "H from 4.22 4.27 1.31 to 3.34 2.43 1.55", "Si from 2.17 1.66 -2.12 to 2.69 2.17 -0.60", "H from -1.19 -2.07 1.31 to -1.84 -3.26 2.18", "Si from -0.09 -0.03 -1.11 to 0.58 0.85 -2.24", "O from 3.66 3.48 1.19 to 2.63 2.70 0.95", "H from 2.82 3.85 0.84 to 1.71 4.54 0.74", "O from 3.62 0.95 -2.04 to 4.05 1.35 -0.89", "H from 0.85 5.55 0.43 to 0.32 6.49 0.92"]}, "starting_structure": {"about": "36 atoms at and beneath the first contact, relaxed in r²SCAN. All places are in Cartesian Å, with x and y from the aim, and z from the host's top. The line of flight crosses x = y = 0 at z = -1.11.", "cell": [[-2.052, 12.692, 0.0], [-12.857, 0.0, 0.0], [0.0, 0.0, 23.3]], "r²SCAN_gap_on_these_k-points_eV": 6.48, "atoms": ["H -1.19 -2.07 1.31", "O -1.74 -2.86 1.19", "H -2.58 -2.50 0.84", "H 2.82 3.85 0.84", "H -0.82 -3.96 0.43", "H -4.55 -0.79 0.43", "H 4.58 2.38 0.43", "F -0.24 -0.61 0.36", "F -3.97 2.57 0.36", "F 3.49 -3.78 0.36", "O -3.90 -1.44 0.00", "O -0.17 -4.61 0.00", "O 1.50 4.91 0.00", "O 1.18 0.95 -1.06", "O -2.55 4.12 -1.06", "Si -0.09 -0.03 -1.11", "Si 3.63 -3.21 -1.11", "Si -3.82 3.14 -1.11", "O -1.44 0.76 -1.50", "O 2.29 -2.41 -1.50", "Si -4.01 -1.83 -1.56", "Si 1.40 4.51 -1.56", "O 2.35 3.22 -1.76", "O -3.05 -3.13 -1.76", "O 3.62 0.95 -2.04", "O -0.11 4.12 -2.04", "Si 2.17 1.66 -2.12", "O 0.08 -1.25 -2.16", "O -3.65 1.93 -2.16", "O -3.45 -0.67 -2.55", "O 0.28 -3.84 -2.55", "Si 1.08 -2.45 -2.58", "Si -2.65 0.72 -2.58", "O 1.51 1.47 -3.59", "O -2.10 0.97 -4.08", "O 1.62 -2.20 -4.08"]}, "notes_on_the_results": {"doubts": ["The total energy rose by up to 0.88 eV (4% of the impact's energy).", "The run reached its limit of steps at 573 fs, so more might yet have happened."]}, "run_times": ["r²SCAN relaxation in VASP (120 atoms): 1,213 s on 32 vCPUs (AMD EPYC).", "single points of a free atom or molecule in VASP, in several spin states (r²SCAN) (1 atoms): 32 s on 16 vCPUs (AMD EPYC).", "a leg of a r²SCAN trajectory in VASP, 2 runs (121 atoms): 5,121 to 7,242 s each on 32 vCPUs (AMD EPYC).", "single points in VASP (r²SCAN, r²SCAN+rVV10, PBEsol, RPBE), 3 runs (120 to 121 atoms): 209 to 268 s each on 32 vCPUs (AMD EPYC).", "single points of a free atom or molecule in VASP, in several spin states (r²SCAN, r²SCAN+rVV10, PBEsol, RPBE) (1 atoms): 54 s on 16 vCPUs (AMD EPYC).", "r²SCAN relaxation in VASP, after an impact (120 atoms): 1,601 s on 32 vCPUs (AMD EPYC).", "r²SCAN single point in VASP, with Bader's charges by critic2 (120 atoms): 173 s on 32 vCPUs (AMD EPYC).", "single points in VASP (r²SCAN, HSE06), 2 runs (120 to 121 atoms): 1,231 to 1,487 s each on 32 vCPUs (AMD EPYC).", "single points of a free atom or molecule in VASP, in several spin states (r²SCAN, HSE06) (1 atoms): 52 s on 16 vCPUs (AMD EPYC)."]}